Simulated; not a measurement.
{"material": "Cmcm ZrSi₂(001) on P2₁/c ZrO₂(110)", "family": "metals on semiconductors and insulators", "design": {"substrate": "ZrO2", "film": "ZrSi2", "fit": 1}, "method": "One abrupt interface between two stoichiometric slabs in vacuum, at 0 K, with the film strained to the substrate. Indices are on the axes of each space group's standard setting. Each crystal was relaxed beforehand in r²SCAN+rVV10 in VASP. The learned potential PET-MAD ranked its faces and endings, and with D3 chose the arrangement, and but for magnetic metals and some other magnets set the film's thinning and inner displacements and each slab's far face, which DFT holds as they are. r²SCAN+rVV10 in our DFT code (PAW, 480 eV, dipole correction) relaxed up to 6 Å on each side of the interface, and the same atoms of each slab alone, for up to three pairs of endings. The values are those of the pair with the highest work of separation less the cost of its two cuts, which is the potential's less what the bare slabs gain in DFT. Band edges are those of the unstrained bulk crystals in HSE06, plus any spin–orbit shift from r²SCAN in VASP, lined up by the atoms' potentials in each slab's middle, and followed to the interface along any field there.", "check_against_measurements": {"summary": "The barriers were compared with published measurements on 249 pairs, whatever face was measured and with a pair's two barriers related by its measured gap, and were 0.45 eV off for electrons and 0.53 for holes (root mean square), with the largest misses on wide gaps. Their differences between two substrates under one metal beat predicting none, though for electrons only narrowly without the gaps of over 5 eV, but those between two metals on one substrate didn't: they were 0.44 eV off against 0.38, though 70% of those measured at 0.2 eV or more had the right sign. The works were compared with those of 62 pairs, mostly from liquid drops on ceramics or glass and then raised by 28% (the median by which the solid metals' calculated surface energies exceed their liquids' measured surface tensions), and were 0.76 J/m² too high on average, most of all on nitrides, SiC and diamond, and their differences were worse than predicting none (1.04 against 0.54 J/m²). The dipole is unchecked. Where two metals' barriers were calculated to differ by 0.65 eV or more, the measured difference was typically a third of that, so a ranking of metals is the calculation's, and may not hold in real contacts. The 25 electron barriers that were calculated at 0.6 eV or less, with 1.5 eV or more for holes, were 0.5 eV too low on average. About a fifth of the library was added after this comparison: most of its magnets, ordered alloys and semimetals, every crystal of over 24 atoms, and those with Pr, Nd or a noble gas. Eleven electron barriers with those metals, seven of them Cr's, were then 0.77 eV off, or 0.43 without Cr on BN, which was 2.2 eV too low. Three more were stopped unfinished.", "properties": {"electron barrier": {"bar": "missed, with an error in a change of substrate of 0.63 eV, against a bar of 0.40 and 1.31 for predicting no change", "least_change_taken_as_resolved": "0.65 eV"}, "hole barrier": {"bar": "missed, with an error in a change of substrate of 0.80 eV, against a bar of 0.40 and 1.71 for predicting no change", "least_change_taken_as_resolved": "0.8 eV"}}, "failed": {"a barrier's change between two metals on one substrate": "an error of 0.44 eV, against a bar of 0.40 and 0.38 for predicting no change", "work of separation": "an error in a change of 1.04 J/m², against a bar of 0.45 and 0.54 for predicting no change"}}, "known_limit": "Against measurements of liquid metals on crystals with a gap, this method's works of separation did worse than predicting no change. They are those of ideal, clean faces, and can be many times the measured ones, above all on diamond, SiC and nitrides.", "warnings": ["Nothing tests how far the two crystals would react in time, or whether this interface could be grown. Other faces, endings or oxygen contents can give very different values."], "caution": "Some of these results are doubtful; see the notes after them.", "substrate": {"formula": "ZrO2", "space_group": "P2_1/c", "lattice_lengths_A": [5.141, 5.22, 5.318], "face": "(110)", "cells_in_the_ending": 1, "outer_planes_before_relaxing": "ZrO₃, Zr at 0.5 Å, O at 0.8 Å, O at 1.5 Å", "on_the_relaxed_bare_face": "each element's outermost atom lies at a depth of 0.0 Å for O and 0.4 Å for Zr", "hse06_gap_eV": 5.2, "r2scan_rvv10_gap_without_spin_orbit_coupling_eV": 4.13, "spin_orbit_coupling_included": true, "bare_ionisation_energy_eV": 6.92, "bare_electron_affinity_eV": 1.71}, "film": {"formula": "ZrSi2", "space_group": "Cmcm", "lattice_lengths_A": [3.682, 14.811, 3.664], "face": "(001)", "cells_in_the_ending": 1, "outer_planes_before_relaxing": "ZrSi₂, ZrSi₂ at 1.8 Å", "on_the_relaxed_bare_face": "each element's outermost atom lies at a depth of 0.0 Å for Si and 0.3 Å for Zr", "note": "The lattice lengths are the unstrained crystal's, and the bare levels the strained film's.", "bare_work_function_eV": 4.51}, "fit": "4 cells of ZrSi₂(001) on 3 of ZrO₂(110), with [3-10] along [1-1-1], in 116.1 Å² and 264 atoms; the film is strained by +4.5% and +1.8% in the plane and −1.7% along its normal", "values": {"electron_barrier_eV": 1.38, "hole_barrier_eV": 3.82, "work_of_separation_J_per_m2": 1.43, "shortest_distance_across_A": 1.68, "interface_dipole_eV": 1.42}, "standard_errors": {}, "definitions": {"electron_barrier_eV": "The substrate's conduction edge less the Fermi level.", "hole_barrier_eV": "The Fermi level less the substrate's valence edge.", "work_of_separation_J_per_m2": "The energy to part the interface into two relaxed slabs, with the film still strained.", "shortest_distance_across_A": "The shortest distance between an atom of the substrate and one of the film.", "interface_dipole_eV": "How far joining raises the film's levels against the substrate's, from where a common vacuum level puts them."}, "search": ["the learned potential PET-MAD, with D3's dispersion, relaxed 32 placings, and has a work of separation of 1.59 J/m² for this one", "ZrO₂ ends, before relaxing and in one cell of its face, in ZrO₃, Zr at 0.5 Å, O at 0.8 Å, O at 1.5 Å", "ZrSi₂ ends, before relaxing and in one cell of its face, in ZrSi₂, ZrSi₂ at 1.8 Å"], "other_endings": [], "bonding": "shortest distance across 1.68 Å (Si–O, the film's atom first); contacts within 1.17 times their covalent radii and 0.7 Å of both atoms' shortest: Si–O 0.9 per nm² at 1.68 Å, Zr–O 3.4 per nm² at 2.14–2.36 Å, Si–Zr 5.2 per nm² at 2.75–3.03 Å", "structure": {"cell_A": [[-6.149, 7.28, 0.0], [-9.806, -7.28, 0.0], [0.0, 0.0, 43.2]], "symbols": "O O O Zr Zr O O Zr Zr O O O O O O Zr Zr O O Zr Zr O O O O O O Zr Zr O O Zr Zr O O O O O O Zr Zr O O Zr Zr O O O O O O Zr Zr O O Zr Zr O O O O O O Zr Zr O O Zr Zr O O O O O O Zr Zr O O Zr Zr O O O O O O Zr Zr O O Zr Zr O O O O O O Zr Zr O O Zr Zr O O O O O O Zr Zr O O Zr Zr O O O O O O Zr Zr O O Zr Zr O O O O O O Zr Zr O O Zr Zr O O O O O O Zr Zr O O Zr Zr O O O O O O Zr Zr O O Zr Zr O O O O O O Zr Zr O O Zr Zr O O O Zr Si Si Zr Si Si Zr Si Si Zr Si Si Zr Si Si Zr Si Si Zr Si Si Zr Si Si Zr Si Si Zr Si Si Zr Si Si Zr Si Si Zr Si Si Zr Si Si Zr Si Si Zr Si Si Zr Si Si Zr Si Si Zr Si Si Zr Si Si Zr Si Si Zr Si Si Zr Si Si Zr Si Si Zr Si Si Zr Si Si Zr Si Si Zr Si Si", "substrate_atoms": 180, "positions_from_the_learned_potential_A": [[-7.86, 4.17, 6.67], [-4.23, -3.01, 6.73], [-1.4, -0.11, 6.8], [-9.2, 2.59, 7.05], [-2.95, -1.35, 7.17], [-9.33, 0.49, 7.01], [-5.56, 2.27, 8.17], [-6.53, 4.09, 8.3], [-5.7, 0.22, 8.46], [-8.2, 2.71, 8.7], [-4.43, -1.46, 8.76], [-7.94, 5.72, 8.88], [-6.9, 0.65, 10.23], [-9.55, 0.74, 10.31], [-6.54, 3.64, 10.4], [-3.04, -1.03, 10.54], [-8.27, 2.4, 10.74], [-9.2, 4.22, 10.98], [-4.79, -1.31, 11.71], [-5.68, 0.51, 12.02], [-4.79, -3.32, 12.21], [-2.13, -0.69, 12.32], [-9.71, 2.19, 12.43], [-7.05, 2.24, 12.48], [-6.91, 4.42, 13.87], [-9.57, 4.47, 13.93], [-5.68, 0.07, 14.04], [-8.34, 2.69, 14.14], [-2.13, -1.13, 14.34], [-8.34, 0.69, 14.64], [-10.11, 2.43, 15.35], [-4.85, -3.02, 15.66], [-10.11, 0.43, 15.85], [-7.45, 3.06, 15.96], [-3.56, -1.35, 16.07], [-7.05, 5.98, 16.12], [-6.08, 0.88, 17.51], [-8.74, 0.94, 17.57], [-4.85, -3.47, 17.67], [-2.19, -0.84, 17.78], [-7.45, 2.61, 17.97], [-8.34, 4.44, 18.28], [-3.95, -1.09, 19.0], [-10.17, 0.7, 19.28], [-10.11, 4.18, 19.45], [-1.25, -0.57, 19.62], [-8.84, 2.4, 19.8], [-6.24, 2.49, 19.76], [-6.07, 4.49, 21.3], [-8.75, 4.6, 21.31], [-10.17, 0.39, 21.37], [-7.51, 2.9, 21.36], [-7.37, 6.35, 21.7], [-7.44, 1.02, 22.03], [-9.08, 2.71, 23.32], [-4.13, -2.78, 22.88], [-9.16, 0.56, 23.12], [-6.32, 3.58, 24.0], [-2.66, -1.1, 23.42], [-6.07, 6.2, 23.29], [-12.34, -3.11, 6.67], [-5.06, 4.27, 6.73], [-12.04, -0.11, 6.8], [-3.88, 2.59, 7.05], [-13.59, -1.35, 7.17], [-4.01, 0.49, 7.01], [-10.05, -5.01, 8.17], [-11.02, -3.19, 8.3], [-0.38, 0.22, 8.46], [-2.88, 2.71, 8.7], [-5.26, 5.82, 8.76], [-12.43, -1.56, 8.88], [-1.58, 0.65, 10.23], [-4.23, 0.74, 10.31], [-11.03, -3.64, 10.4], [-13.68, -1.03, 10.54], [-2.95, 2.4, 10.74], [-3.88, 4.22, 10.98], [-5.62, 5.97, 11.71], [-10.16, -6.77, 12.02], [-5.62, 3.96, 12.21], [-12.77, -0.69, 12.32], [-4.39, 2.19, 12.43], [-11.54, -5.04, 12.48], [-11.4, -2.86, 13.87], [-4.25, 4.47, 13.93], [-0.36, 0.07, 14.04], [-3.02, 2.69, 14.14], [-12.77, -1.13, 14.34], [-3.02, 0.69, 14.64], [-4.79, 2.43, 15.35], [-5.68, 4.26, 15.66], [-4.79, 0.43, 15.85], [-11.94, -4.22, 15.96], [-14.2, -1.35, 16.07], [-11.54, -1.3, 16.12], [-0.76, 0.88, 17.51], [-3.42, 0.94, 17.57], [-5.68, 3.81, 17.67], [-12.82, -0.84, 17.78], [-11.94, -4.67, 17.97], [-12.82, -2.84, 18.28], [-14.56, -1.1, 19.06], [-4.85, 0.74, 19.24], [-4.76, 4.17, 19.49], [-11.88, -0.52, 19.61], [-3.56, 2.4, 19.71], [-10.72, -4.82, 19.77], [-10.53, -2.67, 21.22], [-13.17, -2.63, 21.17], [-4.95, 0.43, 21.22], [-11.97, -4.36, 21.44], [-11.87, -0.92, 21.66], [-2.23, 0.87, 21.86], [-3.96, 2.65, 22.65], [-4.76, 4.52, 23.0], [-3.94, 0.59, 22.94], [-11.05, -4.12, 23.33], [-13.32, -1.14, 23.18], [-10.55, -1.1, 23.48], [-7.03, -3.11, 6.67], [-9.54, -3.01, 6.73], [-6.72, -0.11, 6.8], [-8.37, -4.69, 7.05], [-8.27, -1.35, 7.17], [-14.65, 0.49, 7.01], [-10.88, 2.27, 8.17], [-5.7, -3.19, 8.3], [-11.02, 0.22, 8.46], [-7.37, -4.57, 8.7], [-9.75, -1.46, 8.76], [-7.11, -1.56, 8.88], [-12.22, 0.65, 10.23], [-14.87, 0.74, 10.31], [-5.71, -3.64, 10.4], [-8.36, -1.03, 10.54], [-7.43, -4.88, 10.74], [-8.37, -3.06, 10.98], [-10.11, -1.31, 11.71], [-11.0, 0.51, 12.02], [-10.11, -3.32, 12.21], [-7.45, -0.69, 12.32], [-8.88, -5.09, 12.43], [-12.37, 2.24, 12.48], [-6.08, -2.86, 13.87], [-8.74, -2.81, 13.93], [-10.99, 0.07, 14.04], [-7.51, -4.58, 14.14], [-7.45, -1.13, 14.34], [-13.65, 0.69, 14.64], [-9.28, -4.85, 15.35], [-10.16, -3.02, 15.66], [-9.28, -6.85, 15.85], [-6.62, -4.22, 15.96], [-8.88, -1.35, 16.07], [-6.22, -1.3, 16.12], [-11.4, 0.88, 17.51], [-14.06, 0.94, 17.57], [-10.16, -3.47, 17.67], [-7.51, -0.84, 17.78], [-6.62, -4.67, 17.97], [-7.5, -2.84, 18.28], [-9.26, -1.1, 19.03], [-9.34, -6.56, 19.27], [-9.27, -3.13, 19.47], [-6.66, -0.43, 19.58], [-8.06, -4.91, 19.67], [-11.51, 2.43, 19.74], [-5.26, -2.57, 21.02], [-7.89, -2.69, 21.16], [-9.4, -6.89, 21.32], [-6.63, -4.39, 21.4], [-6.6, -0.93, 21.59], [-12.85, 0.86, 21.83], [-8.34, -4.67, 22.77], [-9.24, -2.86, 22.9], [-14.52, 0.55, 23.07], [-5.6, -4.08, 23.03], [-8.04, -1.18, 23.1], [-5.26, -1.05, 23.16], [-2.41, -0.97, 36.23], [-12.86, -2.3, 36.53], [-6.97, 3.98, 36.19], [-4.66, 3.43, 34.66], [-3.73, -2.58, 34.51], [-6.37, 5.77, 34.58], [-2.37, -0.98, 32.73], [-13.24, -2.22, 32.76], [-6.83, 3.95, 32.72], [-4.7, 3.43, 30.95], [-3.69, -2.59, 30.95], [-6.39, 5.78, 30.95], [-2.34, -0.99, 29.15], [-13.24, -2.21, 29.16], [-6.83, 3.94, 29.15], [-4.63, 3.42, 27.35], [-3.61, -2.62, 27.41], [-6.33, 5.79, 27.18], [-2.43, -0.99, 25.53], [-13.01, -2.29, 25.51], [-6.91, 3.9, 25.54], [-9.47, 2.67, 36.23], [-3.97, 1.34, 36.53], [-7.88, 0.34, 36.19], [-5.58, -0.21, 34.66], [-10.8, 1.06, 34.51], [-7.29, 2.13, 34.58], [-9.44, 2.66, 32.73], [-4.35, 1.42, 32.76], [-7.75, 0.31, 32.72], [-5.61, -0.21, 30.95], [-10.75, 1.05, 30.95], [-7.3, 2.14, 30.95], [-9.43, 2.64, 29.17], [-4.3, 1.39, 29.13], [-7.76, 0.3, 29.18], [-5.57, -0.23, 27.3], [-10.83, 1.07, 27.37], [-7.28, 2.15, 27.27], [-9.49, 2.66, 25.56], [-4.07, 1.38, 25.53], [-7.87, 0.34, 25.73], [-11.3, -4.61, 36.23], [-11.95, 1.34, 36.53], [-9.71, -6.93, 36.19], [-13.55, -0.21, 34.66], [-2.82, 1.06, 34.51], [-9.12, -5.15, 34.58], [-11.27, -4.62, 32.73], [-12.33, 1.42, 32.76], [-9.58, -6.97, 32.72], [-13.59, -0.21, 30.95], [-2.78, 1.05, 30.95], [-9.13, -5.14, 30.95], [-11.28, -4.62, 29.19], [-12.33, 1.43, 29.16], [-9.59, -6.97, 29.16], [-13.55, -0.18, 27.27], [-2.7, 1.05, 27.36], [-9.18, -5.08, 27.3], [-11.3, -4.52, 25.33], [-12.0, 1.42, 25.36], [-9.65, -6.81, 25.67], [-10.39, -0.97, 36.23], [-4.88, -2.3, 36.53], [-8.79, -3.3, 36.19], [-6.49, -3.85, 34.66], [-11.71, -2.58, 34.51], [-8.2, -1.51, 34.58], [-10.35, -0.98, 32.73], [-5.27, -2.22, 32.76], [-8.66, -3.33, 32.72], [-6.53, -3.84, 30.95], [-11.67, -2.59, 30.95], [-8.21, -1.5, 30.95], [-10.38, -0.98, 29.17], [-5.22, -2.24, 29.13], [-8.68, -3.32, 29.18], [-6.48, -3.84, 27.28], [-11.71, -2.65, 27.4], [-8.27, -1.48, 27.3], [-10.52, -1.0, 25.62], [-4.95, -2.3, 25.53], [-8.75, -3.25, 25.72]], "relaxed_positions_A": [[-7.86, 4.17, 6.67], [-4.23, -3.01, 6.73], [-1.4, -0.11, 6.8], [-9.2, 2.59, 7.05], [-2.95, -1.35, 7.17], [-9.33, 0.49, 7.01], [-5.56, 2.27, 8.17], [-6.53, 4.09, 8.3], [-5.7, 0.22, 8.46], [-8.2, 2.71, 8.7], [-4.43, -1.46, 8.76], [-7.94, 5.72, 8.88], [-6.9, 0.65, 10.23], [-9.55, 0.74, 10.31], [-6.54, 3.64, 10.4], [-3.04, -1.03, 10.54], [-8.27, 2.4, 10.74], [-9.2, 4.22, 10.98], [-4.79, -1.31, 11.71], [-5.68, 0.51, 12.02], [-4.79, -3.32, 12.21], [-2.13, -0.69, 12.32], [-9.71, 2.19, 12.43], [-7.05, 2.24, 12.48], [-6.91, 4.42, 13.87], [-9.57, 4.47, 13.93], [-5.68, 0.07, 14.04], [-8.34, 2.69, 14.14], [-2.13, -1.13, 14.34], [-8.34, 0.69, 14.64], [-10.11, 2.43, 15.35], [-4.85, -3.02, 15.66], [-10.11, 0.43, 15.85], [-7.45, 3.06, 15.96], [-3.56, -1.35, 16.07], [-7.05, 5.98, 16.12], [-6.08, 0.88, 17.51], [-8.74, 0.94, 17.57], [-4.85, -3.47, 17.67], [-2.19, -0.84, 17.78], [-7.45, 2.61, 17.97], [-8.34, 4.44, 18.28], [-3.96, -1.1, 18.99], [-10.18, 0.7, 19.3], [-10.11, 4.18, 19.46], [-1.26, -0.57, 19.61], [-8.84, 2.4, 19.79], [-6.24, 2.49, 19.75], [-6.07, 4.48, 21.29], [-8.75, 4.61, 21.29], [-10.19, 0.39, 21.35], [-7.51, 2.91, 21.39], [-7.38, 6.35, 21.7], [-7.46, 1.0, 21.97], [-9.03, 2.71, 23.28], [-4.11, -2.79, 22.86], [-9.16, 0.56, 23.08], [-6.33, 3.57, 23.98], [-2.67, -1.1, 23.42], [-6.08, 6.2, 23.28], [-12.34, -3.11, 6.67], [-5.06, 4.27, 6.73], [-12.04, -0.11, 6.8], [-3.88, 2.59, 7.05], [-13.59, -1.35, 7.17], [-4.01, 0.49, 7.01], [-10.05, -5.01, 8.17], [-11.02, -3.19, 8.3], [-0.38, 0.22, 8.46], [-2.88, 2.71, 8.7], [-5.26, 5.82, 8.76], [-12.43, -1.56, 8.88], [-1.58, 0.65, 10.23], [-4.23, 0.74, 10.31], [-11.03, -3.64, 10.4], [-13.68, -1.03, 10.54], [-2.95, 2.4, 10.74], [-3.88, 4.22, 10.98], [-5.62, 5.97, 11.71], [-10.16, -6.77, 12.02], [-5.62, 3.96, 12.21], [-12.77, -0.69, 12.32], [-4.39, 2.19, 12.43], [-11.54, -5.04, 12.48], [-11.4, -2.86, 13.87], [-4.25, 4.47, 13.93], [-0.36, 0.07, 14.04], [-3.02, 2.69, 14.14], [-12.77, -1.13, 14.34], [-3.02, 0.69, 14.64], [-4.79, 2.43, 15.35], [-5.68, 4.26, 15.66], [-4.79, 0.43, 15.85], [-11.94, -4.22, 15.96], [-14.2, -1.35, 16.07], [-11.54, -1.3, 16.12], [-0.76, 0.88, 17.51], [-3.42, 0.94, 17.57], [-5.68, 3.81, 17.67], [-12.82, -0.84, 17.78], [-11.94, -4.67, 17.97], [-12.82, -2.84, 18.28], [-14.57, -1.11, 19.05], [-4.86, 0.74, 19.25], [-4.76, 4.16, 19.51], [-11.89, -0.53, 19.6], [-3.56, 2.4, 19.69], [-10.72, -4.82, 19.77], [-10.54, -2.67, 21.21], [-13.18, -2.64, 21.18], [-4.96, 0.42, 21.22], [-11.97, -4.37, 21.47], [-11.88, -0.93, 21.67], [-2.26, 0.85, 21.83], [-3.97, 2.64, 22.66], [-4.77, 4.52, 23.01], [-3.95, 0.58, 22.95], [-11.04, -4.13, 23.31], [-13.33, -1.14, 23.18], [-10.56, -1.08, 23.47], [-7.03, -3.11, 6.67], [-9.54, -3.01, 6.73], [-6.72, -0.11, 6.8], [-8.37, -4.69, 7.05], [-8.27, -1.35, 7.17], [-14.65, 0.49, 7.01], [-10.88, 2.27, 8.17], [-5.7, -3.19, 8.3], [-11.02, 0.22, 8.46], [-7.37, -4.57, 8.7], [-9.75, -1.46, 8.76], [-7.11, -1.56, 8.88], [-12.22, 0.65, 10.23], [-14.87, 0.74, 10.31], [-5.71, -3.64, 10.4], [-8.36, -1.03, 10.54], [-7.43, -4.88, 10.74], [-8.37, -3.06, 10.98], [-10.11, -1.31, 11.71], [-11.0, 0.51, 12.02], [-10.11, -3.32, 12.21], [-7.45, -0.69, 12.32], [-8.88, -5.09, 12.43], [-12.37, 2.24, 12.48], [-6.08, -2.86, 13.87], [-8.74, -2.81, 13.93], [-10.99, 0.07, 14.04], [-7.51, -4.58, 14.14], [-7.45, -1.13, 14.34], [-13.65, 0.69, 14.64], [-9.28, -4.85, 15.35], [-10.16, -3.02, 15.66], [-9.28, -6.85, 15.85], [-6.62, -4.22, 15.96], [-8.88, -1.35, 16.07], [-6.22, -1.3, 16.12], [-11.4, 0.88, 17.51], [-14.06, 0.94, 17.57], [-10.16, -3.47, 17.67], [-7.51, -0.84, 17.78], [-6.62, -4.67, 17.97], [-7.5, -2.84, 18.28], [-9.27, -1.11, 19.02], [-9.35, -6.57, 19.29], [-9.27, -3.13, 19.49], [-6.66, -0.44, 19.57], [-8.06, -4.91, 19.66], [-11.51, 2.44, 19.73], [-5.26, -2.59, 21.02], [-7.89, -2.7, 21.15], [-9.42, -6.87, 21.32], [-6.63, -4.41, 21.42], [-6.61, -0.95, 21.59], [-12.87, 0.85, 21.8], [-8.33, -4.67, 22.78], [-9.26, -2.88, 22.91], [-14.53, 0.55, 23.08], [-5.54, -4.14, 23.02], [-8.06, -1.18, 23.08], [-5.27, -1.07, 23.15], [-2.4, -0.99, 36.26], [-12.85, -2.32, 36.56], [-6.95, 3.97, 36.22], [-4.65, 3.41, 34.69], [-3.72, -2.6, 34.55], [-6.36, 5.76, 34.61], [-2.36, -1.0, 32.76], [-13.23, -2.24, 32.79], [-6.82, 3.94, 32.75], [-4.69, 3.42, 30.98], [-3.68, -2.61, 30.98], [-6.37, 5.76, 30.98], [-2.35, -1.01, 29.17], [-13.19, -2.24, 29.18], [-6.82, 3.93, 29.14], [-4.63, 3.42, 27.35], [-3.64, -2.64, 27.42], [-6.33, 5.78, 27.18], [-2.45, -1.0, 25.56], [-12.99, -2.29, 25.55], [-6.93, 3.88, 25.51], [-9.46, 2.65, 36.26], [-3.96, 1.32, 36.56], [-7.87, 0.33, 36.22], [-5.56, -0.23, 34.69], [-10.78, 1.04, 34.55], [-7.28, 2.12, 34.61], [-9.43, 2.64, 32.76], [-4.34, 1.4, 32.79], [-7.74, 0.3, 32.75], [-5.6, -0.22, 30.98], [-10.74, 1.03, 30.98], [-7.29, 2.12, 30.98], [-9.43, 2.64, 29.2], [-4.26, 1.37, 29.15], [-7.76, 0.29, 29.18], [-5.59, -0.23, 27.31], [-10.77, 1.05, 27.4], [-7.28, 2.14, 27.28], [-9.52, 2.65, 25.59], [-4.06, 1.39, 25.58], [-7.89, 0.34, 25.73], [-11.29, -4.63, 36.26], [-11.94, 1.32, 36.56], [-9.7, -6.95, 36.22], [-13.54, -0.23, 34.69], [-2.81, 1.04, 34.55], [-9.11, -5.16, 34.61], [-11.25, -4.64, 32.76], [-12.32, 1.4, 32.79], [-9.57, -6.98, 32.75], [-13.58, -0.22, 30.98], [-2.76, 1.03, 30.98], [-9.12, -5.16, 30.98], [-11.27, -4.64, 29.22], [-12.29, 1.4, 29.17], [-9.57, -6.98, 29.17], [-13.55, -0.18, 27.29], [-2.66, 1.03, 27.38], [-9.16, -5.1, 27.31], [-11.31, -4.53, 25.4], [-12.03, 1.4, 25.44], [-9.68, -6.81, 25.67], [-10.38, -0.99, 36.26], [-4.87, -2.32, 36.56], [-8.78, -3.31, 36.22], [-6.48, -3.87, 34.69], [-11.7, -2.6, 34.55], [-8.19, -1.52, 34.61], [-10.34, -1.0, 32.76], [-5.26, -2.24, 32.79], [-8.65, -3.34, 32.75], [-6.52, -3.86, 30.98], [-11.66, -2.61, 30.98], [-8.2, -1.52, 30.98], [-10.38, -0.99, 29.21], [-5.2, -2.25, 29.16], [-8.69, -3.33, 29.19], [-6.49, -3.85, 27.32], [-11.65, -2.67, 27.41], [-8.26, -1.48, 27.34], [-10.53, -0.98, 25.63], [-4.99, -2.32, 25.56], [-8.77, -3.25, 25.73]], "largest_force_eV_per_A": 0.016}, "notes_on_the_results": {"warnings": ["The crystals have begun to react or mix, and the values include that. These atoms have lost at least half of their shortest bonds to their own crystal, and are bonded to the other: 1 O of ZrO₂ (from Zr to Si)."]}, "run_times": ["structure search with the learned potential PET-MAD and D3 (264 atoms): 667 s on 16 vCPUs (AMD EPYC).", "r²SCAN+rVV10 potentials and edges of a bulk crystal in our DFT code (12 atoms): 6 s on 16 vCPUs (AMD EPYC).", "HSE06 band edges of a bulk crystal in our DFT code (12 atoms): 7 s on 16 vCPUs (AMD EPYC).", "r²SCAN+rVV10 relaxation of a slab in our DFT code, 3 runs (84 to 264 atoms): 48 to 675 s each on 16 vCPUs (AMD EPYC, Intel Xeon).", "r²SCAN+rVV10 single point of a slab in our DFT code (264 atoms): 323 s on 60 vCPUs (AMD EPYC).", "r²SCAN+rVV10 single point of a slab in our DFT code, 2 runs (84 to 180 atoms): 99 to 297 s each on 16 vCPUs (AMD EPYC, Intel Xeon)."]}